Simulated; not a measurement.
{"property": "segregation of a dopant, solute or vacancy to a planar fault", "host": "Si", "host_structure": "diamond-cubic", "fault": "intrinsic stacking fault on (1 1 1)", "guest": "C on a site of Si, neutral", "series": ["Guests on sites of Si at the intrinsic stacking fault on (1 1 1) in diamond-cubic Si"], "definition": "A segregation energy is that of the cell with the guest at a site, less that with it at the reference, 12.2 Å from the fault's middle. A negative one means that the fault binds the guest. The record is for this charge alone, which needn't be the stable one.", "method": "r²SCAN in VASP 6.6.1, with plane waves and PAW, in a fixed periodic cell of 192 sites, in which the faults lie 25 Å apart and the guest 13.3 Å from its images. The learned potential PET-MAD, which knows no charge, relaxed 24 starts, with the guest or its neighbours pushed off each site. r²SCAN relaxed every atom, from each ideal site, shaken and without symmetry. It took the PAW files Si and C, and our own optimiser moved the atoms. Any Bader charges are critic2's, on VASP's grid, and any moments are within the PAW spheres. The plane waves had a cutoff of 500 eV, with Gaussian smearing of 0.01 eV, and energies are taken to zero width. The k-mesh was 2×2×1, shifted off Γ. Each final structure was run with and without spin, unless it had closed shells and a gap of over 0.4 eV, and the lower state kept. HSE06 and PBEsol repeated the main sites as single points on r²SCAN's structures, at 500 and 500 eV. The structures were scaled by 0.999 for PBEsol, which brings the pure host to that functional's own volume. HSE06 began from r²SCAN's spin, at the one k-point (¼, ¼, ¼) and with a coarser grid for the orbitals, and its energies add r²SCAN's change from those to its own mesh and grid. There is no spin–orbit coupling, and no vibration or temperature. Neighbours are listed out to 2.87 Å, or to 1.22 times the nearest one's distance if that is more. The clean fault's and the perfect crystal's values are from smaller cells, with their own meshes and cutoffs.", "known_errors": "No segregation energy has been checked against a measurement. Wider or longer cells moved ten guests' energies by 0.003 eV (3%) on average, and at most by 0.019. A search with about three times the starts, and harder shakes, changed one of 32 cases drawn at random by over 0.01 eV: an interstitial H, by 0.08. None of those guests had a lone pair. Any checks and tests that are quoted were made in another program, our DFT code, on like cells. On 33 cases in semiconductors, the two programs' segregation energies differed on average by 0.005 eV (2%) in r²SCAN and 0.004 (2%) in HSE06, and at most by 0.04 of 1.5 eV.", "segregation_energy_on_the_site_nearest_the_fault's_middle_eV": {"r2SCAN": 0.059, "HSE06": 0.043, "PBEsol": 0.04}, "agreement": "The methods agree on the sign. They span 0.019, or 40% of their mean size.", "lowest_site_near_the_fault": {"height_ang": -3.56, "segregation_energy_eV": {"r2SCAN": 0.003, "HSE06": 0.0, "PBEsol": -0.001}}, "sites": [{"height_ang": -0.4, "segregation_energy_eV": {"r2SCAN": 0.059, "HSE06": 0.043, "PBEsol": 0.04}, "r2SCAN": {"without_the_guest": {"stacking": "hexagonal", "neighbours_ang": "3 Si at 2.358, 1 Si at 2.372"}, "neighbours_ang": "3 Si at 2.011, 1 Si at 2.033", "move_off_the_site_ang": 0.01, "bader_charge_e": -2.4, "gap_on_a_mesh_that_misses_the_band_edges_eV": 1.0}}, {"height_ang": -2.77, "segregation_energy_eV": {"r2SCAN": 0.074, "HSE06": 0.061, "PBEsol": 0.059}, "r2SCAN": {"without_the_guest": {"stacking": "hexagonal", "neighbours_ang": "3 Si at 2.357, 1 Si at 2.372"}, "neighbours_ang": "3 Si at 2.015, 1 Si at 2.036", "move_off_the_site_ang": 0.01, "bader_charge_e": -2.3, "gap_on_a_mesh_that_misses_the_band_edges_eV": 1.01}}, {"height_ang": -3.56, "segregation_energy_eV": {"r2SCAN": 0.003, "HSE06": 0.0, "PBEsol": -0.001}, "r2SCAN": {"without_the_guest": {"stacking": "cubic", "neighbours_ang": "4 Si at 2.356"}, "neighbours_ang": "2 Si at 2.013, 2 Si at 2.016", "move_off_the_site_ang": 0.0, "bader_charge_e": -2.4, "gap_on_a_mesh_that_misses_the_band_edges_eV": 1.01}}, {"height_ang": -5.91, "segregation_energy_eV": {"r2SCAN": 0.019}, "r2SCAN": {"without_the_guest": {"stacking": "cubic", "neighbours_ang": "4 Si at 2.355"}, "neighbours_ang": "4 Si at 2.018", "move_off_the_site_ang": 0.0, "bader_charge_e": -2.3, "gap_on_a_mesh_that_misses_the_band_edges_eV": 1.0}}, {"height_ang": -9.84, "segregation_energy_eV": {"r2SCAN": 0.002}, "r2SCAN": {"without_the_guest": {"stacking": "cubic", "neighbours_ang": "4 Si at 2.355"}, "neighbours_ang": "1 Si at 2.013, 3 Si at 2.019", "move_off_the_site_ang": 0.0, "bader_charge_e": -2.3, "gap_on_a_mesh_that_misses_the_band_edges_eV": 1.0}}, {"height_ang": -12.19, "role": "the reference", "stands_at_eV": 0.0, "r2SCAN": {"without_the_guest": {"stacking": "cubic", "neighbours_ang": "4 Si at 2.355"}, "neighbours_ang": "1 Si at 2.013, 3 Si at 2.018", "move_off_the_site_ang": 0.0, "bader_charge_e": -2.4, "gap_on_a_mesh_that_misses_the_band_edges_eV": 1.0}}], "change_in_the_fault's_energy_for_each_percent_of_those_sites_mJ_per_m2": {"about": "It's an estimate for dilute guests spread at random, with no segregation. One part sums the energies on the 8 atomic planes of Si nearest the fault, and is uncertain by about 0.5, from the reference alone. The other is from the fault's own stress, as each per cent changes the lattice by −0.408%, taken as alike along all axes.", "r2SCAN": -1.2, "its_parts": {"from_the_sites": 3.9, "from_the_lattice": -5.1}}, "relaxation_volume_at_the_reference_from_the_cell's_pressure_r2SCAN_ang3": -24.7, "clean_fault_r2SCAN": {"energy_mJ_per_m2": 55.2, "expansion_along_the_normal_ang": 0.042, "volume_for_each_site_ang3": 20.16}, "perfect_crystal_r2SCAN": {"space_group": "Fd-3m (227)", "unstrained_cell_to_which_the_indices_refer": {"a_ang": 5.44, "b_ang": 5.44, "c_ang": 5.44, "alpha": 90.0, "beta": 90.0, "gamma": 90.0}, "bulk_modulus_at_fixed_shape_and_sites_GPa": 98, "unstrained_gap_on_its_own_denser_mesh_eV": 0.78}, "structures_r2SCAN": {"about": "The atoms are those nearest the guest, in Å from it, with z along the fault's normal.", "cell_ang": [[11.54, -6.663, 0.0], [0.0, 13.325, 0.0], [0.0, 0.0, 25.168]], "at_a_height_of_-0.4_ang": ["C 0.000 0.000 0.000", "Si 1.643 0.948 0.667", "Si 0.000 -1.897 0.667", "Si -1.644 0.948 0.668", "Si 0.000 0.000 -2.033", "Si 1.859 3.251 -0.018", "Si -1.859 3.251 -0.018", "Si 3.746 -0.016 -0.018", "Si -1.886 -3.236 -0.018", "Si 1.886 -3.236 -0.018", "Si -3.746 -0.016 -0.018", "Si 1.871 1.079 3.069", "Si 0.001 -2.159 3.070", "Si -1.869 1.080 3.070", "Si 1.878 1.084 -3.079", "Si -0.001 -2.169 -3.079", "Si -1.880 1.084 -3.079", "Si 0.001 0.000 3.982"], "at_the_reference": ["C 0.000 0.000 0.000", "Si 0.000 0.000 2.013", "Si 1.648 0.952 -0.672", "Si 0.000 -1.903 -0.672", "Si -1.648 0.952 -0.672", "Si -1.877 -1.083 3.047", "Si 1.877 -1.083 3.048", "Si 0.000 2.167 3.048", "Si 1.867 1.078 -3.058", "Si 0.000 -2.155 -3.058", "Si -1.866 1.078 -3.058", "Si 3.750 -0.008 0.002", "Si -1.883 -3.243 0.002", "Si 1.883 -3.243 0.002", "Si -3.750 -0.008 0.002", "Si 1.868 3.253 0.002", "Si -1.868 3.253 0.002"]}, "run_times": ["r²SCAN relaxation of the perfect crystal, in VASP (2 atoms): 40 s on 16 vCPUs (AMD EPYC).", "r²SCAN relaxation of a fault, with single points of it and of the perfect crystal, in VASP (16 atoms): 158 s on 32 vCPUs (AMD EPYC).", "a search of a guest's sites and forms on the learned potential PET-MAD (192 atoms): 97 s on 16 vCPUs (AMD EPYC).", "r²SCAN runs of the wide cell without a guest, in VASP, 2 runs (192 atoms): 804 to 1,831 s each on 32 vCPUs (AMD EPYC).", "r²SCAN relaxation and single point of a guest at one site, in VASP, 6 runs (192 atoms): 3,324 to 4,526 s each on 32 vCPUs (AMD EPYC).", "HSE06 single points on r²SCAN's structures, in VASP, 4 runs (192 atoms): 1,242 to 2,526 s each on 32 vCPUs (AMD EPYC, Intel Xeon).", "PBEsol search for the perfect crystal's volume, in VASP (2 atoms): 10 s on 16 vCPUs (Intel Xeon).", "PBEsol single points on r²SCAN's structures, in VASP, 4 runs (192 atoms): 326 to 514 s each on 32 vCPUs (AMD EPYC, Intel Xeon)."]}